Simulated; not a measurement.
{"property": "how strain changes a point defect's energies", "host": "α-Al2O3", "formula": "Al2O3", "defect": "Be on a site of Al", "symbol": "Be_Al", "method": "Plane-wave PAW DFT, in a supercell of 190 sites with one k-point away from Γ, Gaussian smearing of 0.01 eV and no symmetry, at 0 K and without vibrations, dispersion or spin–orbit coupling. Each charge starts from its own lowest site, structure and spin, which a search of many sites, rebonded shapes and random moves had found in r²SCAN and HSE06, without strain and with an older build. HSE06 relaxed the atoms to 0.005 eV/Å without strain, and to 0.01 at each strain of the series. DD-r²SCAN and r²SCAN each moved the atoms again, without strain. Each method has its own lattice and elastic constants, and its cutoff's middle is 510 eV in HSE06, 570 eV in DD-r²SCAN and 570 eV in r²SCAN. DD-r²SCAN is a dielectric-dependent global hybrid on r²SCAN, whose 32.2% of exact exchange is the inverse of r²SCAN's optical permittivity. G₀W₀ gives only the slope of the host's gap, on r²SCAN's orbitals and lattice and among 4×4×4 k-points. Each relaxed cell was searched for lower electronic states, with an open shell's net spin held. A strained one starts from the unstrained structure and magnetic order, so another form may come lower under strain. Dipoles come from the stress less the perfect supercell's, averaged over the defect's own symmetry. Charged formation energies have Kumagai and Oba's correction, with r²SCAN's static permittivity and its slope in the strain. Their dipoles take the band edge's own slope, in place of the program's estimated offset.", "known_error": "Against measurements, and as a share of their mean size, HSE06 missed the volumes of 12 dopants in Si, Ge, GaAs and diamond by 20% on average, the pressure shifts of 16 levels in Si, Ge, GaAs and InP by 19%, and the traceless dipoles of 6 defects in Si and diamond by 26%, with every clear sign right. Most of those levels' shifts are largely the band's own. No other host was checked, and so no oxide or nitride.", "definitions": "Strain and stress are positive in tension. The conventional cell's a lies along x and its b in the plane of x and y, and tensors are listed as xx, yy, zz, yz, xz and xy. The elastic dipole is minus the formation energy's slope in the strain, with the atoms' chemical potentials fixed. The relaxation volume is that energy's slope in the pressure, where 1 Å³ is 6.24 meV/GPa. It's the crystal's change of volume at a fixed number of sites. An atom's listed neighbours are only its nearest, and may leave out bonds that are over about a tenth longer. A charged defect's values depend on where its electrons go, and have the Fermi level tied to the valence band's top unless they name the conduction band. Where a strain splits either edge, dipoles and slopes take its mean, while the series takes the highest valence state and the lowest conduction one. Under biaxial strain the crystal is a film on the named plane with a free face, and under uniaxial stress a bar along the named direction with free sides, both by linear elasticity. Slopes are for the printed orientation under each equivalent plane or direction. The series takes at each sign the one that lowers the energy most, as if the defect could turn. Each charge is oriented and turned by itself, so the difference of two charges' printed slopes needn't be a level's. The values hold only for the printed form and its copies under the host's symmetry. Any form on an unlike site or along an unlike bond wasn't strained, though it can lie close in energy and have slopes of the other sign.", "notes": ["By the search it can also take the charge +2, at which it wasn't strained.", "All the methods share a supercell and k-point that needn't have the host's symmetry. Where an unpaired electron has nearly equal orbitals to choose from, that can pick one or turn the dipole."], "host_crystal": {"space_group": "R-3c", "a_b_c_Å": {"HSE06": [4.753, 4.753, 12.98], "DD-r²SCAN": [4.719, 4.719, 12.89], "r²SCAN": [4.759, 4.759, 12.996]}, "volume_per_atom_Å3": {"HSE06": 8.46, "DD-r²SCAN": 8.29, "r²SCAN": 8.5}, "bulk_modulus_GPa": {"HSE06": 258, "DD-r²SCAN": 277, "r²SCAN": 255}, "elastic_constants_in_HSE06_GPa": {"C11": 500, "C12": 166, "C13": 121, "C14": 21, "C24": -21, "C33": 503, "C44": 150, "C56": 21, "C66": 167}, "band_gap_eV": {"HSE06": 8.17, "DD-r²SCAN": 10.51, "r²SCAN": 7.15}, "gap_under_pressure_meV_per_GPa": {"HSE06": 51.3, "DD-r²SCAN": 50.2, "r²SCAN": 49.6, "G₀W₀": 56.8}, "dipole_to_add_per_unit_charge_for_the_conduction_band_in_HSE06_eV": [17.6, 17.6, 5.3, 0.0, 0.0, 0.0]}, "states": [{"charge": 1, "net_spin_μB": 2, "structure_in_HSE06": {"point_group_within_0.04_Å": "1", "in_words": "One Be has 3 O at 1.58 to 1.59 Å, and lies 0.79 Å from a site of Al, which in the perfect crystal has 6 neighbours at a mean 1.91 Å. The largest moments, in μB, are 0.72 on O and 0.71 on O.", "nearest_atoms_Å": ["Be 0.00 0.00 0.00", "O -1.58 -0.06 0.07", "O 0.91 -1.30 0.08", "O 0.71 1.43 0.03", "O 1.60 -0.01 -2.30", "O -0.74 1.41 -2.30"]}, "Bader_charges_and_volumes_in_HSE06": "Be +1.76 e and 1.6 Å³; the perfect host's Al +2.59 e and 3.1 Å³; the perfect host's O -1.72 e and 12.0 Å³", "elastic_dipole_eV": {"HSE06": [-2.9, -2.3, 12.2, 0.7, 1.9, -0.1], "DD-r²SCAN": [-2.5, -2.1, 13.4, 0.4, 2.2, -0.1], "r²SCAN": [-4.0, -3.2, 11.8, 0.7, 1.1, -0.1]}, "relaxation_volume_Å3": {"HSE06": 1.7, "DD-r²SCAN": 1.9, "r²SCAN": 1.2}, "relaxation_volume_with_the_Fermi_level_at_the_conduction_band_Å3": {"HSE06": 9.9, "DD-r²SCAN": 9.9, "r²SCAN": 9.1}, "slopes_of_the_formation_energy": {"meV_per_%_of_biaxial_strain": {"(0 0 1)": {"HSE06": 111, "DD-r²SCAN": 111, "r²SCAN": 127}}, "meV_per_%_of_strain_under_uniaxial_stress": {"[1 0 0]": {"HSE06": 45, "DD-r²SCAN": 42, "r²SCAN": 51}, "[0 1 0]": {"HSE06": 32, "DD-r²SCAN": 33, "r²SCAN": 39}, "[1 1 0]": {"HSE06": 40, "DD-r²SCAN": 43, "r²SCAN": 44}}}}, {"charge": 0, "net_spin_μB": 1, "structure_in_HSE06": {"point_group_within_0.04_Å": "1", "in_words": "One Be has 3 O at 1.58 to 1.61 Å, and lies 0.70 Å from a site of Al, which in the perfect crystal has 6 neighbours at a mean 1.91 Å. The largest moments, in μB, are 0.71 on O.", "nearest_atoms_Å": ["Be 0.00 0.00 0.00", "O -1.57 -0.10 0.20", "O 0.74 1.41 0.15", "O 0.93 -1.30 0.17", "O 1.64 -0.03 -2.19"]}, "Bader_charges_and_volumes_in_HSE06": "Be +1.76 e and 1.6 Å³", "elastic_dipole_eV": {"HSE06": [-2.4, -0.8, 4.9, -1.2, 1.5, -0.3], "DD-r²SCAN": [-2.0, -0.9, 5.4, -1.8, 1.2, -0.3], "r²SCAN": [-3.3, -1.2, 4.6, -0.6, 1.3, -0.1]}, "relaxation_volume_Å3": {"HSE06": 0.4, "DD-r²SCAN": 0.6, "r²SCAN": 0.1}, "slopes_of_the_formation_energy": {"meV_per_%_of_biaxial_strain": {"(0 0 1)": {"HSE06": 56, "DD-r²SCAN": 55, "r²SCAN": 67}}, "meV_per_%_of_strain_under_uniaxial_stress": {"[1 0 0]": {"HSE06": 28, "DD-r²SCAN": 23, "r²SCAN": 36}, "[0 1 0]": {"HSE06": 10, "DD-r²SCAN": 12, "r²SCAN": 14}, "[1 1 0]": {"HSE06": 21, "DD-r²SCAN": 23, "r²SCAN": 21}}}}, {"charge": -1, "net_spin_μB": 0, "structure_in_HSE06": {"point_group_within_0.1_Å": "3", "in_words": "One Be has 3 O at 1.62 Å, and lies 0.57 Å from a site of Al, which in the perfect crystal has 6 neighbours at a mean 1.91 Å.", "nearest_atoms_Å": ["Be 0.00 0.00 0.00", "O -0.70 1.43 0.31", "O -0.89 -1.32 0.31", "O 1.59 -0.11 0.31"]}, "Bader_charges_and_volumes_in_HSE06": "Be +1.77 e and 1.6 Å³", "elastic_dipole_eV": {"HSE06": [0.4, 0.4, -1.9, 0.0, 0.0, 0.0], "DD-r²SCAN": [0.5, 0.5, -2.1, 0.0, 0.0, 0.0], "r²SCAN": [0.3, 0.3, -2.2, 0.0, 0.0, 0.0]}, "relaxation_volume_Å3": {"HSE06": -0.3, "DD-r²SCAN": -0.2, "r²SCAN": -0.4}, "relaxation_volume_with_the_Fermi_level_at_the_conduction_band_Å3": {"HSE06": -8.5, "DD-r²SCAN": -8.3, "r²SCAN": -8.3}, "slopes_of_the_formation_energy": {"meV_per_%_of_biaxial_strain": {"(0 0 1)": {"HSE06": -18, "DD-r²SCAN": -20, "r²SCAN": -17}}, "meV_per_%_of_strain_under_uniaxial_stress": {"[1 0 0], [0 1 0], [1 1 0]": {"HSE06": -6, "DD-r²SCAN": -7, "r²SCAN": -6}}}}], "levels": [{"transition": "(+1/0)", "above_the_valence_band_eV": {"HSE06": 0.83, "DD-r²SCAN": 1.87, "r²SCAN": 0.21}, "growth_of_its_distance_from_the_valence_band_meV_per_GPa": {"HSE06": -8, "DD-r²SCAN": -8, "r²SCAN": -7}, "growth_of_its_distance_from_the_conduction_band_meV_per_GPa": {"HSE06": 59, "DD-r²SCAN": 58, "r²SCAN": 56}}, {"transition": "(0/-1)", "above_the_valence_band_eV": {"HSE06": 1.18, "DD-r²SCAN": 2.24, "r²SCAN": 0.55}, "growth_of_its_distance_from_the_valence_band_meV_per_GPa": {"HSE06": -4, "DD-r²SCAN": -5, "r²SCAN": -3}, "growth_of_its_distance_from_the_conduction_band_meV_per_GPa": {"HSE06": 56, "DD-r²SCAN": 55, "r²SCAN": 53}}], "agreement_of_the_methods": "Each of the defect's volumes and slopes has 3 methods. Of the 16 that aren't close to zero, they agree on every sign, and their range is a median 15% of the largest size. They agree on the order of the charges' volumes.", "series_in_HSE06": {"hydrostatic_pressure": {"volume_change_%": [-1.5, 0.0, 1.5], "pressure_GPa": [3.99, 0.0, -3.74], "band_gap_eV": [8.369, 8.17, 7.973], "charge_+1": {"change_in_formation_energy_meV": [36, 0, -43], "the_same_at_the_conduction_band_meV": [235, 0, -240], "mean_distance_from_Be_to_its_3_nearest_O_Å": [1.579, 1.586, 1.592]}, "charge_0": {"change_in_formation_energy_meV": [7, 0, -15], "mean_distance_from_Be_to_its_3_nearest_O_Å": [1.594, 1.598, 1.602]}, "charge_-1": {"change_in_formation_energy_meV": [-12, 0, 1], "mean_distance_from_Be_to_its_3_nearest_O_Å": [1.623, 1.622, 1.622]}, "(+1/0)_above_the_valence_band_eV": [0.802, 0.832, 0.86], "(0/-1)_above_the_valence_band_eV": [1.163, 1.182, 1.198]}, "biaxial_strain_on_(0 0 1)": {"strain_%": [-2.0, -1.0, 0.0, 1.0, 2.0], "stress_GPa": [-13.01, -6.29, 0.0, 5.88, 11.37], "volume_change_per_unit_strain": 1.52, "band_gap_eV": [8.594, 8.408, 8.17, 7.843, 7.519], "rise_of_the_valence_top_beyond_its_mean_slope_meV": [222, 88, 0, -2, -6], "charge_+1": {"change_in_formation_energy_meV": [-44, -34, 0, 100, 180], "the_same_at_the_conduction_band_meV": [379, 204, 0, -227, -471], "mean_distance_from_Be_to_its_3_nearest_O_Å": [1.559, 1.572, 1.586, 1.599, 1.613]}, "charge_0": {"change_in_formation_energy_meV": [-142, -63, 0, 50, 87], "mean_distance_from_Be_to_its_3_nearest_O_Å": [1.571, 1.584, 1.598, 1.612, 1.626]}, "charge_-1": {"change_in_formation_energy_meV": [-204, -74, 0, -20, -43], "mean_distance_from_Be_to_its_3_nearest_O_Å": [1.598, 1.61, 1.622, 1.634, 1.647]}, "(+1/0)_above_the_valence_band_eV": [0.734, 0.802, 0.832, 0.781, 0.739], "(0/-1)_above_the_valence_band_eV": [1.121, 1.171, 1.182, 1.113, 1.052]}, "uniaxial_stress_along_[1 0 0]_unless_another_is_named": {"strain_%": [-1.0, 0.0, 1.0], "stress_GPa": [-4.3, 0.0, 4.23], "volume_change_per_unit_strain": 0.53, "band_gap_eV": [8.242, 8.17, 8.053], "rise_of_the_valence_top_beyond_its_mean_slope_meV": [40, 0, 0], "charge_+1": {"direction": ["[1 0 0]", null, "[0 1 0]"], "change_in_formation_energy_meV": [-8, 0, 28], "the_same_at_the_conduction_band_meV": [64, 0, -89], "mean_distance_from_Be_to_its_3_nearest_O_Å": [1.58, 1.586, 1.59]}, "charge_0": {"direction": ["[1 0 0]", null, "[0 1 0]"], "change_in_formation_energy_meV": [-31, 0, 8], "mean_distance_from_Be_to_its_3_nearest_O_Å": [1.592, 1.598, 1.602]}, "charge_-1": {"change_in_formation_energy_meV": [-36, 0, -8], "mean_distance_from_Be_to_its_3_nearest_O_Å": [1.617, 1.622, 1.626]}, "(+1/0)_above_the_valence_band_eV": [0.809, 0.832, 0.811], "(0/-1)_above_the_valence_band_eV": [1.177, 1.182, 1.166]}}, "run_times": ["HSE06 relaxation and search for lower states of the perfect supercell, in the DFT code (190 atoms): 35 s on one H200.", "HSE06 relaxation and search for lower states, in the DFT code, 3 runs (190 atoms): 29 to 36 s each on one H100.", "HSE06 relaxations and searches for lower states under strain of the perfect supercell, in the DFT code (190 atoms): 43 s on one H100.", "HSE06 relaxations and searches for lower states under strain of the perfect supercell, in the DFT code, 3 runs (190 atoms): 38 to 74 s each on one H200.", "HSE06 relaxations and searches for lower states under strain, in the DFT code, 3 runs (190 atoms): 171 to 246 s each on one H100.", "DD-r²SCAN relaxation and search for lower states of the perfect supercell, in the DFT code (190 atoms): 36 s on one H200.", "DD-r²SCAN relaxation and search for lower states, in the DFT code, 3 runs (190 atoms): 34 to 51 s each on one H100.", "r²SCAN relaxation and search for lower states of the perfect supercell, in the DFT code (190 atoms): 118 s on 8 vCPUs (AMD EPYC).", "r²SCAN relaxation and search for lower states, in the DFT code, 3 runs (190 atoms): 178 to 670 s each on 8 vCPUs (AMD EPYC, Intel Xeon)."]}